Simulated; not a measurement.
{"reaction": "Ru(C2H5)Cp(CO)2 + CH3CH(CH3)OH → Ru(CH3CH(CH3)O)Cp(CO)2 + C2H6", "what": "Protolysis in the gas: the CH3CH(CH3)O of CH3CH(CH3)OH takes the place of C2H5 on Ru, and that leaves with its H.", "abbreviations": {"Cp": "cyclopentadienyl, C5H5", "CH3CH(CH3)O": "isopropoxide"}, "about": "One reaction of two uncharged molecules in the gas. The first is a precursor for atomic layer or chemical vapour deposition, a fragment of one or the product of its earlier exchanges, and the other a co-reactant, etchant, by-product or radical that it may meet. Such reactions run where doses overlap, and are only analogues of those on a surface. The reaction was listed by rule, so the same pair may react faster in another way, and its molecules may never have been made. Each is taken as a monomer, though some, such as BH3 and many of Al's, dimerise. Formulas show which atoms are joined, and no multiple bonds.", "method": {"program": "PySCF 2.15.1, in Gaussian basis sets with density fitting. Elements beyond Kr have scalar-relativistic core potentials, and lighter ones no relativity.", "search": "The learned potential OrbMol-v2 searched each molecule's shapes, conformers and spins. It sought the path from random guesses with the bonds half made, and by drawing the free molecules together, and followed each saddle down on both sides. Isomers of one complex are taken to interconvert freely.", "structures": "The lowest few forms of each molecule and the lowest path's saddles were relaxed in ωB97X-D3(BJ), in def2-TZVP with def2-SVP on C and H. So were that path's intermediates, and the reactants' complex and the deepest one where the potential binds them by over 34 kJ/mol, in one whole spin. That functional also gave the harmonic vibrations (by finite differences), the dipoles, the Mayer bond orders and the Hirshfeld charges, whose free atoms are spherical, spin-restricted Hartree–Fock ones.", "energies": "Single points on those structures in def2-TZVPD, with no counterpoise correction. ωB97M-V is the main method, and each molecule has the spin that is lowest in it. Open shells are unrestricted, and so is a singlet saddle, pair's complex or molecule with a partly filled d shell, where ωB97X-D3(BJ) finds that lower. Those states were tested for stability only in that functional, from which the others start. The d⁰ molecules of Cr, Ru and Os were tested too, unless a doubt says otherwise, but are taken as open shells only where all four functionals prefer that by 8 kJ/mol or more, since exact exchange favours it. Other singlet molecules are restricted and untested. r²SCAN has no exact exchange, and usually puts barriers too low. Spin–orbit coupling is left out, but for the levels of free O, OH and halogen atoms, which are from separate first-order PBE0 runs in our DFT code.", "thermal_terms": "Ideal gases at 1 bar, of rigid rotors with unscaled harmonic vibrations, each in one conformer. The entropy of modes under about 100 cm⁻¹ is damped by Grimme's formula. All the methods share these terms.", "rates": "Transition-state theory from the free reactants over each saddle, with Eckart's tunnelling. That is in series with their meeting, as hard spheres 5 Å across, and with the products' parting, by detailed balance with such a meeting (or for a single product, with its falling apart at kT/h). They're forward rates, in the limit of high pressure, with any complex in a steady state. An error of 10 kJ/mol changes one eightfold at 300 °C. The shared entropies' error can be tenfold too, and isn't in the spread.", "starts": "The second search also started from like pairs' saddles."}, "known_errors": ["Against measurements on small molecules, ωB97M-V missed three of our five marks. Its reaction enthalpies are off by 7 kJ/mol on average (8%) in 27 cases with no transition metal, which passed, and by 20 (24%) in 14 with one, which missed. Its 16 rates of abstraction are off threefold on average, which passed. Its 12 other rates are off twentyfold, and their changes between like cases by 106%, which missed. The worst are its only two of transition metals: Ti(NMe2)4 with NH3 is ten million times too slow, for no known reason, and Fe(CO)4 with H2, which changes spin, 20,000 times too fast. Its 20 activation energies are off by 7 kJ/mol (42%), which missed. In that order CCSD(T), which lacks that Ti case, is off by 6%, 16%, elevenfold, eightfold and 21%. Four more cases have no calculated rate. Nearly all the rates are of silanes and germanes, and none is of Mo, W, Ru, Rh or Ir, nor of an exchange between centres, a silylation, an addition to an oxo or a transfer of O.", "In 47 random cases with a rate, most of them small, a separate search from other random starts gave one over ten times higher in 1 (2%), by 300,000 times, and over ten times lower in 2.", "DFT refines only the potential's lowest saddle for a stage, unless that fails. "], "molecules": {"Ru(C2H5)Cp(CO)2": {"spin": "singlet", "reacting_bonds": ["Ru–C 2.13 Å, order 0.91"], "charges_e": ["Ru +0.33"], "dipole_D": 2.94, "symmetry_number": 1}, "CH3CH(CH3)OH": {"spin": "singlet", "reacting_bonds": ["H–O 0.96 Å, order 0.98"], "dipole_D": 1.7, "symmetry_number": 1}, "Ru(CH3CH(CH3)O)Cp(CO)2": {"spin": "singlet", "reacting_bonds": ["Ru–O 2.03 Å, order 0.75"], "charges_e": ["Ru +0.39"], "dipole_D": 3.9, "symmetry_number": 1}, "C2H6": {"spin": "singlet", "reacting_bonds": ["H–C 1.10 Å, order 0.98"], "dipole_D": 0.0, "symmetry_number": 6}}, "reaction_enthalpy_at_298_K_kJ_mol": {"ωB97M-V": 10.0, "PW6B95-D3(BJ)": 7.4, "PBE0-D3(BJ)": 16.7, "r²SCAN-D4": 4.4, "range": "12.3 kJ/mol, 128% of their mean size", "signs": "agree"}, "of_which_zero_point_kJ_mol": -3.6, "reaction_entropy_at_298_K_J_mol_K": -27.2, "ωB97M-V_reaction_free_energy_at_1_bar_kJ_mol": {"100 °C": 20.7, "200 °C": 24.2, "300 °C": 28.0, "400 °C": 31.8}, "paths": [{"whole_spin": "singlet", "tries": 272, "path": "The lowest that one search found. A lower one may exist.", "another_search": "Those tries were in two searches, and the other's path is 4.9 powers of ten slower at 300 °C in ωB97M-V.", "stages": [{"saddle_between": "the reactants' complex and an intermediate in which the incoming O or N is bound to a CO's carbon, by descents on the potential, whose saddle is like this one", "imaginary_mode_cm-1": "1391i", "enthalpy_over_the_free_reactants_at_298_K_kJ_mol": {"ωB97M-V": 150.7, "PW6B95-D3(BJ)": 157.2, "PBE0-D3(BJ)": 143.1, "r²SCAN-D4": 143.6, "range": "14.1 kJ/mol, 9% of their mean size", "signs": "agree"}, "of_which_zero_point_kJ_mol": -8.4, "entropy_at_298_K_J_mol_K": -203.7, "parting": ["Ru–C 2.27 Å, order 0.63", "H–O 1.20 Å, order 0.45"], "forming": ["Ru–O 2.79 Å, order 0.00", "H–C 1.45 Å, order 0.37"], "other_bonds_between_the_two": ["C–O 1.57 Å, order 0.54"], "charge_on_the_first_reactants_atoms_e": -0.16, "structure_Å": "Ru 0.00 0.00 0.00; C 1.93 0.15 -1.18; H 1.77 -0.85 -1.59; H 2.11 0.73 -2.11; C 3.19 0.21 -0.31; H 3.28 1.18 0.21; H 3.17 -0.56 0.48; H 4.12 0.06 -0.89; C 0.72 -1.97 0.88; H 1.65 -2.45 0.56; C 0.62 -0.98 1.91; H 1.42 -0.62 2.55; C -0.76 -0.58 1.98; H -1.18 0.16 2.65; C -1.48 -1.31 0.98; H -2.55 -1.24 0.79; C -0.55 -2.18 0.31; H -0.79 -2.89 -0.49; C -1.05 0.45 -1.47; O -1.74 0.70 -2.35; C 0.16 1.91 0.52; O -0.02 2.65 1.42; C 2.78 3.70 -1.64; H 3.44 2.84 -1.51; H 3.39 4.61 -1.57; H 2.34 3.66 -2.65; C 1.68 3.74 -0.59; H 2.12 3.72 0.42; C 0.77 4.95 -0.72; H 0.30 4.96 -1.72; H 1.34 5.88 -0.60; H -0.02 4.92 0.04; O 0.88 2.54 -0.72; H 1.26 1.43 -1.00"}, {"saddle_between": "an intermediate in which the incoming O or N is bound to a CO's carbon and an intermediate in which the incoming O or N is bound to a CO's carbon, by descents on the potential, whose saddle is like this one", "imaginary_mode_cm-1": "64i", "enthalpy_over_the_free_reactants_at_298_K_kJ_mol": {"ωB97M-V": 73.6, "PW6B95-D3(BJ)": 70.2, "PBE0-D3(BJ)": 71.5, "r²SCAN-D4": 75.2, "range": "5.0 kJ/mol, 7% of their mean size", "signs": "agree"}, "of_which_zero_point_kJ_mol": 1.5, "entropy_at_298_K_J_mol_K": -167.9, "parting": ["Ru–C 3.45 Å, order 0.04", "H–O 2.79 Å, order 0.00"], "forming": ["Ru–O 2.51 Å, order 0.05", "H–C 1.10 Å, order 0.97"], "other_bonds_between_the_two": ["C–O 1.39 Å, order 0.79"], "charge_on_the_first_reactants_atoms_e": -0.03, "structure_Å": "Ru 0.00 0.00 0.00; C -2.79 -1.97 0.48; H -3.15 -2.55 1.35; H -1.69 -1.88 0.59; C -3.15 -2.64 -0.84; H -4.24 -2.73 -0.97; H -2.75 -2.07 -1.69; H -2.72 -3.66 -0.90; C -0.04 1.35 1.75; H -0.78 2.13 1.93; C 1.17 1.49 0.99; H 1.50 2.38 0.46; C 1.85 0.22 1.03; H 2.81 0.01 0.57; C 1.10 -0.68 1.88; H 1.37 -1.70 2.14; C -0.07 0.01 2.27; H -0.88 -0.42 2.85; C -0.81 1.22 -1.34; O -0.65 2.31 -1.83; C 0.71 -1.05 -1.38; O 1.22 -1.68 -2.19; C -3.23 1.49 -3.33; H -2.91 0.66 -3.97; H -2.56 2.34 -3.48; H -4.25 1.78 -3.62; C -3.23 1.05 -1.87; H -3.94 0.21 -1.75; C -3.62 2.16 -0.89; H -2.96 3.03 -1.00; H -3.56 1.79 0.15; H -4.65 2.48 -1.08; O -1.96 0.45 -1.50; H -3.22 -0.96 0.55"}, {"no_saddle_in_DFT": "The potential has one between an intermediate in which the incoming O or N is bound to a CO's carbon and the products' complex. DFT converged one from it, but its descents didn't reach those minima.", "electronic_energy_of_the_potentials_saddle_over_the_free_reactants_kJ_mol": {"ωB97M-V": 62.0, "PW6B95-D3(BJ)": 53.4, "PBE0-D3(BJ)": 63.6, "r²SCAN-D4": 70.7, "range": "17.3 kJ/mol, 28% of their mean size", "signs": "agree"}}], "lowest_complexes_found": [{"what": "an intermediate in which the incoming O or N is bound to a CO's carbon", "enthalpy_over_the_free_reactants_at_298_K_kJ_mol": {"ωB97M-V": 40.3, "PW6B95-D3(BJ)": 43.4, "PBE0-D3(BJ)": 40.7, "r²SCAN-D4": 48.0, "range": "7.7 kJ/mol, 18% of their mean size", "signs": "agree"}, "entropy_at_298_K_J_mol_K": -182.4, "parting": ["Ru–C 2.58 Å, order 0.25", "H–O 2.37 Å, order 0.00"], "forming": ["Ru–O 2.88 Å, order 0.00", "H–C 1.14 Å, order 0.78"], "other_bonds_between_the_two": ["Ru–H 1.87 Å, order 0.19", "C–O 1.38 Å, order 0.88"], "charge_on_the_first_reactants_atoms_e": 0.01}]}], "rates": {"°C": [100, 200, 300, 400], "log10_rate_constant_cm3_per_molecule_and_s": {"ωB97M-V": [-37.5, -33.3, -30.4, -28.3], "PW6B95-D3(BJ)": [-38.4, -34.0, -31.0, -28.8], "PBE0-D3(BJ)": [-36.5, -32.4, -29.7, -27.7], "r²SCAN-D4": [-36.5, -32.5, -29.7, -27.8], "range": [1.9, 1.6, 1.3, 1.1]}, "ωB97M-V_log10_chance_per_collision": [-28.0, -23.8, -21.0, -18.9], "ωB97M-V_limited_at_300_°C_by": "a saddle", "ωB97M-V_tunnelling_factor_at_the_highest_saddle": [4.9, 2.4, 1.8, 1.5]}, "doubts": ["Some of these results are doubtful; see the notes after them."], "notes_on_the_results": {"doubts": ["On the potential the singlet saddle's descent towards the products stops in a strained form, about 31 kJ/mol over them. The way between the two wasn't sought, so the barrier may be higher.", "DFT didn't confirm the potential's lowest saddle for a stage of the singlet path, so the one given is from its next, which was up to 39 kJ/mol higher.", "A stage of the singlet path has no saddle in DFT, and its rate takes that stage to be no bottleneck."]}, "run_times": ["search over shapes, conformers and spins, with the learned potential OrbMol-v2, 3 runs (8 to 22 atoms): 12 to 219 s each on 4 vCPUs (AMD EPYC).", "ωB97X-D3(BJ) relaxations and vibrations, and single points in four functionals, in PySCF (22 atoms): 4,046 s on 8 vCPUs (AMD EPYC).", "ωB97X-D3(BJ) relaxations and vibrations, and single points in four functionals, in PySCF, 2 runs (8 to 12 atoms): 34 to 201 s each on 4 vCPUs (AMD EPYC).", "search over shapes, conformers and spins, with the learned potential OrbMol-v2 (26 atoms): 260 s on 16 vCPUs (AMD EPYC).", "ωB97X-D3(BJ) relaxations and vibrations, and single points in four functionals, in PySCF (26 atoms): 5,620 s on 16 vCPUs (AMD EPYC).", "search for a reaction's path, with the learned potential OrbMol-v2, 2 runs (34 atoms): 3,064 to 4,074 s each on 16 vCPUs (AMD EPYC).", "ωB97X-D3(BJ) saddle search and vibrations, and single points in four functionals, in PySCF, 4 runs (34 atoms): 4,844 to 18,409 s each on 16 vCPUs (AMD EPYC, Intel Xeon).", "ωB97X-D3(BJ) relaxation of a complex, its vibrations, and single points in four functionals, in PySCF, 2 runs (34 atoms): 5,750 to 6,970 s each on 16 vCPUs (AMD EPYC)."]}